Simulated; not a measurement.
{"formula": "AcRh2Si", "space_group": "Cmcm", "property": "plasma frequency and Fermi velocity", "method": {"name": "r²SCAN", "program": "The DFT code and BoltzTraP2 26.3.1", "known_error": "In our tests on 28 metals, its plasma frequencies missed the measured ones by 13% in the median and were mostly too high, most of all in the magnets Fe and FeSn, at 1.7 and 2.6 times the measured."}, "notes": ["BoltzTraP2 interpolated the bands from 238 irreducible k-points. The sums over the Fermi surface are at 300 K, without spin–orbit coupling. The plasma frequency is Drude's, unscreened. All electrons are taken to have one mean free path λ, which isn't calculated. Correlations that make electrons heavier are left out."], "structure": {"cell": {"a": 4.182, "b": 18.148, "c": 4.173}, "sites": [["Ac", "4c", 0, 0.0971, 0.25], ["Rh", "4c", 0, 0.4496, 0.25], ["Rh", "4c", 0, 0.7506, 0.25], ["Si", "4c", 0, 0.3171, 0.25]], "relaxed_in": "r²SCAN", "starting_structure": "a guess, made by putting other elements into another crystal's structure, and relaxing or resizing it with learned potentials"}, "values": {"plasma_frequency_eV": 3.23, "rms_fermi_velocity_1e5_m_per_s": 4.3, "resistivity_times_mean_free_path_1e-16_ohm_m2": 21.2, "lowest_plasma_frequency_eV": 2.48, "highest_plasma_frequency_eV": 3.73, "resistivity_times_mean_free_path_along_best_axis_1e-16_ohm_m2": 16.6, "resistivity_times_mean_free_path_along_worst_axis_1e-16_ohm_m2": 33.0}, "ground_state": {"method": "r²SCAN", "program": "dft", "energy_above_hull_meV_per_atom": 0, "magnetic_order": "none"}, "notes_on_the_results": {"notes": ["The plasma frequency is 3.73 eV along b, 3.36 along c and 2.48 along a, with a root mean square of 3.23. On their own k-mesh, these sums have 0.43 states per eV and atom at the Fermi level.", "The resistivity times λ is 16.6 × 10⁻¹⁶ Ω m² along b, 19.7 along c and 33.0 along a, with a harmonic mean of 21.2."]}, "run_times": {"this_property": ["r²SCAN single point with band energies (8 atoms, 320 k-points, bands at 102 k-points): 61 s on 4 vCPUs (Intel Xeon).", "r²SCAN single point with band energies, 2 runs (8 atoms, 320 k-points): 16 s (bands at 238 k-points) and 24 s (bands at 320 k-points) on 16 vCPUs (Intel Xeon).", "BoltzTraP2, band interpolation and Boltzmann transport, 2 runs (8 atoms, 5 bands): 4 s (102 irreducible k-points) and 4 s (238 irreducible k-points) on 4 vCPUs (AMD EPYC).", "Together these used 15 vCPU-minutes."]}}